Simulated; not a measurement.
{"material": "amorphous Si₅₀Y₄₁Al₉ oxide", "family": "silicate, aluminate and oxynitride glasses", "design": {"Al": 9, "Mg": 0, "Sr": 0, "La": 0, "Y": 41, "Sc": 0, "Ta": 0, "Ti": 0, "nitrogen": 0}, "nominal_atomic_percent": {"Si": 18.18, "Y": 14.91, "Al": 3.27, "O": 63.64}, "method": "One small cell of this glass, which a learned potential quenched from the melt. r²SCAN in the DFT code relaxed the atoms without spin, in a cell whose volume the potential had set, and HSE06 was run on the result. A gap lies between a cell's highest filled and lowest empty levels at Γ, so tail and defect states count. The formation energy is from the elements' crystals and O₂ and N₂ molecules, with no correction. The quench is many orders of magnitude faster than any real melt's, and the glass has no hydrogen or pores, so a deposited film may be denser or lighter. This composition may crystallise or unmix when it is really melted.", "check_against_measurements": "None of these values has been checked against measurements.", "atoms_in_the_cell": {"Al": 2, "O": 49, "Si": 14, "Y": 12}, "shows_crystalline_order": false, "formation_energy_ev_per_atom": -3.293, "r2scan_gap_ev": 4.903, "hse06_gap_ev": 5.994, "relaxation": {"converged": true, "steps": 6, "energy_change_ev": -0.112, "largest_force_left_ev_per_angstrom": 0.041}, "structure_from_the_learned_potential": {"cubic_cell_side_angstrom": 10.157, "positions_angstrom": {"Al": [[0.931, 2.567, 2.797], [8.596, 6.29, 5.784]], "O": [[8.462, 4.696, 4.921], [5.078, 5.302, 4.531], [8.761, 4.608, 9.881], [4.678, 6.544, 2.141], [2.663, 2.074, 2.629], [4.881, 2.314, 8.767], [4.278, 0.278, 4.728], [9.753, 7.373, 5.047], [0.475, 6.453, 1.847], [6.126, 4.311, 10.072], [5.572, 9.046, 2.218], [0.12, 1.041, 2.441], [9.876, 1.003, 8.858], [2.956, 8.183, 5.103], [6.408, 1.053, 3.447], [3.358, 3.281, 0.445], [6.103, 2.083, 5.723], [0.643, 3.551, 4.207], [9.644, 10.115, 6.444], [5.41, 8.002, 10.079], [7.54, 9.225, 8.003], [4.809, 3.78, 2.594], [7.076, 7.129, 6.129], [2.694, 5.245, 3.024], [7.327, 6.163, 1.423], [0.568, 3.349, 1.271], [0.387, 8.903, 0.506], [8.907, 7.179, 9.379], [1.173, 8.636, 2.987], [7.361, 0.408, 0.987], [2.996, 10.115, 7.056], [2.317, 2.911, 8.201], [9.097, 5.652, 7.304], [9.779, 2.936, 6.651], [2.243, 5.791, 6.382], [6.737, 9.723, 5.624], [1.653, 0.447, 4.95], [7.688, 3.493, 1.862], [4.863, 1.362, 1.454], [3.41, 6.389, 8.607], [8.814, 8.467, 2.438], [5.86, 4.443, 7.458], [0.89, 5.563, 8.932], [1.493, 7.913, 7.967], [7.423, 2.501, 8.723], [2.894, 0.771, 9.719], [5.133, 8.225, 7.25], [3.174, 8.464, 0.977], [8.545, 2.134, 4.621]], "Si": [[6.08, 3.435, 8.681], [6.099, 0.437, 1.963], [6.654, 8.548, 6.823], [4.648, 7.954, 1.351], [9.485, 3.379, 5.13], [7.441, 4.719, 0.799], [3.346, 2.273, 9.222], [2.959, 9.752, 5.456], [9.365, 5.735, 8.85], [5.785, 0.722, 4.951], [1.958, 6.347, 7.871], [4.301, 5.312, 3.125], [0.113, 8.015, 1.871], [3.944, 2.628, 1.826]], "Y": [[9.789, 9.76, 4.257], [8.96, 2.055, 0.43], [8.049, 1.376, 6.992], [6.793, 3.466, 3.957], [1.939, 0.056, 1.481], [1.201, 1.446, 7.108], [9.807, 9.008, 8.423], [1.54, 6.715, 4.388], [3.583, 8.747, 8.753], [1.722, 5.018, 0.858], [7.508, 8.149, 0.646], [4.76, 6.041, 6.64]]}}, "structure_relaxed_by_dft": {"cubic_cell_side_angstrom": 10.157, "positions_angstrom": {"Al": [[0.932, 2.612, 2.786], [8.577, 6.305, 5.776]], "O": [[8.441, 4.699, 4.922], [5.078, 5.311, 4.531], [8.733, 4.617, 9.873], [4.691, 6.52, 2.126], [2.661, 2.094, 2.625], [4.901, 2.279, 8.771], [4.267, 0.239, 4.75], [9.748, 7.381, 5.064], [0.498, 6.475, 1.789], [6.113, 4.3, 10.098], [5.574, 9.021, 2.194], [0.124, 1.085, 2.421], [9.881, 1.032, 8.843], [2.922, 8.174, 5.112], [6.419, 0.995, 3.455], [3.388, 3.287, 0.449], [6.077, 2.095, 5.689], [0.629, 3.572, 4.213], [9.656, 10.145, 6.433], [5.421, 7.955, 10.059], [7.548, 9.18, 8.036], [4.839, 3.775, 2.595], [7.058, 7.133, 6.149], [2.704, 5.23, 3.0], [7.32, 6.17, 1.425], [0.587, 3.385, 1.251], [0.411, 8.959, 0.507], [8.954, 7.187, 9.404], [1.157, 8.633, 2.998], [7.354, 0.403, 0.981], [2.937, 10.122, 7.051], [2.355, 2.92, 8.215], [9.074, 5.676, 7.306], [9.76, 2.965, 6.645], [2.21, 5.783, 6.378], [6.726, 9.753, 5.696], [1.639, 0.449, 4.916], [7.706, 3.5, 1.86], [4.859, 1.345, 1.491], [3.398, 6.349, 8.604], [8.823, 8.468, 2.405], [5.871, 4.43, 7.495], [0.88, 5.539, 8.918], [1.504, 7.902, 7.973], [7.442, 2.498, 8.749], [2.9, 0.767, 9.74], [5.109, 8.221, 7.257], [3.19, 8.442, 0.978], [8.549, 2.144, 4.609]], "Si": [[6.09, 3.412, 8.721], [6.101, 0.405, 1.963], [6.637, 8.539, 6.857], [4.664, 7.923, 1.324], [9.472, 3.393, 5.124], [7.433, 4.728, 0.806], [3.359, 2.261, 9.238], [2.918, 9.741, 5.457], [9.361, 5.73, 8.851], [5.769, 0.706, 4.958], [1.947, 6.337, 7.868], [4.305, 5.302, 3.124], [0.122, 8.033, 1.845], [3.952, 2.634, 1.832]], "Y": [[9.771, 9.77, 4.243], [8.981, 2.057, 0.42], [8.053, 1.387, 6.986], [6.799, 3.442, 3.957], [1.978, 0.05, 1.548], [1.201, 1.511, 7.08], [9.826, 9.022, 8.384], [1.531, 6.703, 4.389], [3.561, 8.759, 8.751], [1.757, 5.062, 0.822], [7.523, 8.143, 0.6], [4.751, 6.004, 6.68]]}}, "run_times": ["a learned potential's quench at 7 K/ps in LAMMPS, 4 melts to a run, 4 runs (396 to 399 atoms): 3,747 to 5,920 s each on 4 vCPUs (AMD EPYC).", "a learned potential's quench of 6 small cells in LAMMPS (80 atoms): 313 s on 4 vCPUs (AMD EPYC).", "r²SCAN relaxation, 6 runs (77 to 80 atoms): 24 to 135 s each on 16 vCPUs (Intel Xeon).", "r²SCAN single point, 6 runs (77 to 80 atoms): 5 to 13 s each on 16 vCPUs (Intel Xeon).", "HSE06 single point, 6 runs (77 to 80 atoms): 16 to 34 s each on 16 vCPUs (Intel Xeon)."]}